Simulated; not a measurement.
{"reaction": "RhCp + Cl2 → RhCpCl2", "what": "Oxidative addition in the gas: the metal inserts into the Cl–Cl bond of Cl2.", "abbreviations": {"Cp": "cyclopentadienyl, C5H5"}, "about": "One reaction of two uncharged molecules in the gas. The first is a precursor for atomic layer or chemical vapour deposition, a fragment of one or the product of its earlier exchanges, and the other a co-reactant, etchant, by-product or radical that it may meet. Such reactions run where doses overlap, and are only analogues of those on a surface. The reaction was listed by rule, so the same pair may react faster in another way, and its molecules may never have been made. Each is taken as a monomer, though some, such as BH3 and many of Al's, dimerise. Formulas show which atoms are joined, and no multiple bonds.", "method": {"program": "PySCF 2.15.1, in Gaussian basis sets with density fitting. Elements beyond Kr have scalar-relativistic core potentials, and lighter ones no relativity.", "search": "The learned potential OrbMol-v2 searched each molecule's shapes, conformers and spins. It sought the path from random guesses with the bonds half made, and by drawing the free molecules together, and followed each saddle down on both sides. Isomers of one complex are taken to interconvert freely.", "structures": "The lowest few forms of each molecule and the lowest path's saddles were relaxed in ωB97X-D3(BJ), in def2-TZVP with def2-SVP on C and H. So were that path's intermediates, and the reactants' complex and the deepest one where the potential binds them by over 34 kJ/mol, in one whole spin. That functional also gave the harmonic vibrations (by finite differences), the dipoles, the Mayer bond orders and the Hirshfeld charges, whose free atoms are spherical, spin-restricted Hartree–Fock ones.", "energies": "Single points on those structures in def2-TZVPD, with no counterpoise correction. ωB97M-V is the main method, and each molecule has the spin that is lowest in it. Open shells are unrestricted, and so is a singlet saddle, pair's complex or molecule with a partly filled d shell, where ωB97X-D3(BJ) finds that lower. Those states were tested for stability only in that functional, from which the others start. The d⁰ molecules of Cr, Ru and Os were tested too, unless a doubt says otherwise, but are taken as open shells only where all four functionals prefer that by 8 kJ/mol or more, since exact exchange favours it. Other singlet molecules are restricted and untested. r²SCAN has no exact exchange, and usually puts barriers too low. Spin–orbit coupling is left out, but for the levels of free O, OH and halogen atoms, which are from separate first-order PBE0 runs in our DFT code.", "CCSD(T)": "On restricted Hartree–Fock orbitals with a frozen core, in def2-TZVPP, plus MP2's change on going to def2-QZVPP. It isn't extrapolated to a complete basis. Transition metals' outer s and p shells, and the d shells of Ga to Br and In to I, are correlated in these valence bases with no counterpoise correction, which overbinds their saddles and complexes (by up to 26 kJ/mol, or 39%, in a few tests in MP2).", "thermal_terms": "Ideal gases at 1 bar, of rigid rotors with unscaled harmonic vibrations, each in one conformer. The entropy of modes under about 100 cm⁻¹ is damped by Grimme's formula. All the methods share these terms.", "rates": "Transition-state theory from the free reactants over each saddle, with Eckart's tunnelling. That is in series with their meeting, as hard spheres 5 Å across, and with the products' parting, by detailed balance with such a meeting (or for a single product, with its falling apart at kT/h). They're forward rates, in the limit of high pressure, with any complex in a steady state. An error of 10 kJ/mol changes one eightfold at 300 °C. The shared entropies' error can be tenfold too, and isn't in the spread."}, "known_errors": ["Against measurements on small molecules, ωB97M-V missed three of our five marks. Its reaction enthalpies are off by 7 kJ/mol on average (8%) in 27 cases with no transition metal, which passed, and by 20 (24%) in 14 with one, which missed. Its 16 rates of abstraction are off threefold on average, which passed. Its 12 other rates are off twentyfold, and their changes between like cases by 106%, which missed. The worst are its only two of transition metals: Ti(NMe2)4 with NH3 is ten million times too slow, for no known reason, and Fe(CO)4 with H2, which changes spin, 20,000 times too fast. Its 20 activation energies are off by 7 kJ/mol (42%), which missed. In that order CCSD(T), which lacks that Ti case, is off by 6%, 16%, elevenfold, eightfold and 21%. Four more cases have no calculated rate. Nearly all the rates are of silanes and germanes, and none is of Mo, W, Ru, Rh or Ir, nor of an exchange between centres, a silylation, an addition to an oxo or a transfer of O.", "In 47 random cases with a rate, most of them small, a separate search from other random starts gave one over ten times higher in 1 (2%), by 300,000 times, and over ten times lower in 2.", "DFT refines only the potential's lowest saddle for a stage, unless that fails. "], "molecules": {"RhCp": {"spin": "triplet", "other_spins_over_it_kJ_mol": {"singlet, as one determinant that mixes spins (⟨S²⟩ is 1.01 in ωB97M-V), so the pure spin's gap can be twice this": {"ωB97M-V": 27.8, "PW6B95-D3(BJ)": 25.3, "PBE0-D3(BJ)": 26.3, "r²SCAN-D4": 24.7}}, "charges_e": ["Rh +0.23"], "dipole_D": 1.63, "symmetry_number": 5}, "Cl2": {"spin": "singlet", "reacting_bonds": ["Cl–Cl 1.98 Å, order 1.10"], "charges_e": ["Cl -0.00"], "dipole_D": 0.0, "symmetry_number": 2}, "RhCpCl2": {"spin": "singlet", "reacting_bonds": ["Rh–Cl 2.26 Å, order 0.88"], "charges_e": ["Rh +0.40"], "dipole_D": 8.45, "symmetry_number": 1}}, "the_parted_bond_in_the_product": "Cl–Cl 3.26 Å, order 0.02", "reaction_enthalpy_at_298_K_kJ_mol": {"ωB97M-V": -409.9, "PW6B95-D3(BJ)": -424.2, "PBE0-D3(BJ)": -432.0, "r²SCAN-D4": -485.8, "CCSD(T)": -459.9, "range": "75.9 kJ/mol, 17% of their mean size", "signs": "agree"}, "of_which_zero_point_kJ_mol": 9.6, "reaction_entropy_at_298_K_J_mol_K": -144.7, "ωB97M-V_reaction_free_energy_at_1_bar_kJ_mol": {"100 °C": -355.2, "200 °C": -339.9, "300 °C": -324.5, "400 °C": -309.1}, "paths": [{"whole_spin": "singlet", "tries": 72, "path": "The lowest found. A lower one may exist.", "stages": [{"no_barrier": "On the potential the free reactants can fall together into the product with no barrier. ωB97X-D3(BJ) single points at 22 places on that approach, from +49 to -436 kJ/mol over those molecules in their lowest spins, show none over 4 kJ/mol, though one between two of them wouldn't show, and that functional and basis tend to bind more than ωB97M-V does."}]}, {"whole_spin": "triplet", "tries": 72, "path": "The lowest found. A lower one may exist.", "stages": [{"no_barrier": "On the potential the free reactants can fall together into the product with no barrier. ωB97X-D3(BJ) single points at 23 places on that approach, from -6 to -369 kJ/mol over those molecules in their lowest spins, show none over 4 kJ/mol, though one between two of them wouldn't show, and that functional and basis tend to bind more than ωB97M-V does."}]}], "rates": {"whole_spin": "singlet", "no_saddle": "The methods enter only by the reaction's free energy, so their agreement says nothing of the rate's error.", "°C": [100, 200, 300, 400], "log10_rate_constant_cm3_per_molecule_and_s": {"hard spheres": [-9.5, -9.5, -9.4, -9.4]}, "ωB97M-V_log10_chance_per_collision": [0.0, 0.0, 0.0, 0.0], "ωB97M-V_limited_at_300_°C_by": "the reactants' meeting, so this is only a ceiling, and the need to line up can make the real rate far lower"}, "doubts": ["A single product has to lose its energy in collisions, so at a reactor's low pressure the rate can be far lower, or the product may fall apart in another way.", "Some of these results are doubtful; see the notes after them."], "notes_on_the_results": {"doubts": ["The rate is the singlet path's, which the reactants in their lowest spins can reach only by a change of spin. That crossing wasn't calculated, and can make it far slower."]}, "run_times": ["search over shapes, conformers and spins, with the learned potential OrbMol-v2, 3 runs (2 to 13 atoms): 12 to 58 s each on 4 vCPUs (AMD EPYC).", "ωB97X-D3(BJ) relaxations and vibrations, and single points in four functionals, in PySCF, 2 runs (11 to 13 atoms): 617 to 1,131 s each on 8 vCPUs (AMD EPYC).", "ωB97X-D3(BJ) relaxations and vibrations, and single points in four functionals, in PySCF (2 atoms): 15 s on 4 vCPUs (Intel Xeon).", "search for a reaction's path, with the learned potential OrbMol-v2, 2 runs (13 atoms): 136 to 141 s each on 16 vCPUs (Intel Xeon).", "ωB97X-D3(BJ) single points along a path, in PySCF, 2 runs (13 atoms): 938 to 1,612 s each on 8 vCPUs (AMD EPYC).", "CCSD(T) in a triple-zeta basis, and MP2 in that and a quadruple-zeta one, in PySCF, 2 runs (11 to 13 atoms): 3,381 to 3,572 s each on 16 vCPUs (AMD EPYC, Intel Xeon).", "CCSD(T) in a triple-zeta basis, and MP2 in that and a quadruple-zeta one, in PySCF (2 atoms): 20 s on 4 vCPUs (AMD EPYC)."]}